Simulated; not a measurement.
{"formula": "Ti5AlGe3", "space_group": "P6_3/mcm", "property": "Bader charges", "method": {"name": "r²SCAN, with Bader's analysis of the density", "program": "our DFT code", "known_error": "In our tests on over 100 crystals, our DFT code's and VASP's mean charges of an element differed by 0.01 e in the median, and by about 0.3 e at most, in perchlorates, where our DFT code's match a calculation with all the electrons."}, "notes": ["Sites are numbered by element in the order of the structure's list, and are given only where an element's atoms differ by 0.05 e or more.", "A Bader charge is not an oxidation state: in a salt it's usually smaller, and in an alloy it also counts how the atoms share the space.", "Our own script averages the atoms' charges, and gives any maximum of the density on a bond between two like atoms of a non-metal or metalloid to those atoms.", "Electrons between the atoms, as in an electride, count as an atom's unless the density has a maximum there."], "caution": "The crystal's structure or ground state is in some doubt; see the notes after the results.", "values": {"mean_charges_e": {"Ti": 1.07, "Al": -0.52, "Ge": -1.6}, "charges_of_unlike_sites_e": {"Ti1": 1.02, "Ti2": 1.1}, "mean_basin_volumes_Å3": {"Ti": 11.5, "Ge": 22.4, "Al": 16.2}}, "structure": {"cell": {"a": 7.796, "c": 5.355}, "sites": [["Ti", "4d", "1/3", "2/3", 0], ["Ti", "6g", 0.2819, 0, 0.25], ["Ge", "6g", 0.6185, 0, 0.25], ["Al", "2b", 0, 0, 0]], "relaxed_in": "r²SCAN", "starting_structure": "a guess, made by putting other elements into a known structure and scaling its cell"}, "ground_state": {"method": "r²SCAN", "program": "our DFT code", "energy_above_hull_meV_per_atom": 85, "magnetic_order": "antiferromagnetic"}, "notes_on_the_results": {"notes": ["The remaining notes are on the crystal's structure and ground state.", "Only some starts reach its moments, and DFT often gives such a metal moments that the real one lacks, so this one's may not be real."]}, "run_times": {"this_property": ["Our DFT code, r²SCAN single point with Bader charges (36 atoms, 240 k-points, spin-polarised): 2.0 min on 16 vCPUs (AMD EPYC)."]}}